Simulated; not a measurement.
{"material": "amorphous Si₆₁Ta₃₂Al₇ oxynitride with 32% N", "family": "silicate, aluminate and oxynitride glasses", "design": {"Al": 7, "Mg": 0, "Sr": 0, "La": 0, "Y": 0, "Sc": 0, "Ta": 32, "Ti": 0, "nitrogen": 32}, "nominal_atomic_percent": {"Si": 21.54, "Ta": 11.3, "Al": 2.47, "O": 43.99, "N": 20.7}, "method": "One small cell of this glass, which a learned potential quenched from the melt. r²SCAN in the DFT code relaxed the atoms without spin, in a cell whose volume the potential had set, and HSE06 was run on the result. A gap lies between a cell's highest filled and lowest empty levels at Γ, so tail and defect states count. The formation energy is from the elements' crystals and O₂ and N₂ molecules, with no correction. The quench is many orders of magnitude faster than any real melt's, and the glass has no hydrogen or pores, so a deposited film may be denser or lighter. This composition may crystallise, unmix or lose nitrogen when it is really melted.", "check_against_measurements": "None of these values has been checked against measurements.", "atoms_in_the_cell": {"Al": 2, "N": 17, "O": 34, "Si": 17, "Ta": 9}, "shows_crystalline_order": false, "formation_energy_ev_per_atom": -2.211, "r2scan_gap_ev": 2.649, "hse06_gap_ev": 3.564, "relaxation": {"converged": true, "steps": 7, "energy_change_ev": -0.233, "largest_force_left_ev_per_angstrom": 0.022}, "structure_from_the_learned_potential": {"cubic_cell_side_angstrom": 10.341, "positions_angstrom": {"Al": [[7.059, 9.589, 4.04], [10.302, 2.237, 1.31]], "N": [[4.091, 6.837, 2.698], [2.948, 8.51, 7.581], [1.725, 2.326, 0.429], [5.731, 8.148, 8.287], [0.601, 1.729, 3.082], [0.812, 3.856, 5.202], [9.092, 1.458, 0.017], [9.184, 1.832, 7.356], [2.12, 4.021, 2.753], [0.363, 4.578, 8.151], [6.475, 7.75, 3.567], [5.094, 7.824, 5.911], [9.823, 3.85, 2.285], [5.602, 4.45, 3.214], [4.783, 0.303, 6.781], [5.191, 10.111, 4.065], [8.312, 9.675, 2.661]], "O": [[5.995, 6.958, 0.577], [2.736, 0.799, 4.682], [2.176, 6.13, 6.483], [5.653, 3.842, 10.27], [2.968, 4.925, 0.666], [6.916, 1.629, 1.722], [0.437, 7.955, 6.279], [8.103, 7.264, 6.378], [9.131, 6.689, 2.445], [0.251, 0.555, 5.537], [1.555, 6.946, 9.313], [9.424, 9.045, 0.515], [1.588, 6.137, 4.001], [0.785, 9.455, 3.351], [5.432, 2.924, 7.811], [6.903, 1.003, 8.665], [2.734, 8.333, 4.937], [9.844, 5.553, 0.199], [7.465, 4.929, 1.576], [7.815, 3.457, 8.913], [3.847, 8.243, 10.153], [4.173, 2.624, 1.64], [3.503, 4.495, 5.137], [1.808, 2.033, 7.821], [5.934, 5.09, 5.754], [4.231, 1.101, 9.281], [9.513, 7.054, 8.47], [1.78, 9.718, 9.67], [4.987, 2.423, 4.983], [1.238, 7.412, 1.634], [6.335, 9.46, 0.304], [6.241, 5.467, 8.326], [9.152, 9.512, 7.421], [7.919, 0.089, 5.343]], "Si": [[9.405, 7.937, 7.146], [5.496, 8.195, 9.975], [9.11, 5.229, 1.622], [5.376, 1.303, 8.079], [8.319, 1.902, 8.86], [9.15, 0.409, 6.336], [6.28, 3.942, 8.792], [0.687, 3.395, 3.454], [2.024, 5.129, 5.209], [2.495, 8.266, 9.226], [5.019, 4.079, 4.797], [1.151, 0.532, 4.139], [4.368, 0.893, 5.095], [4.618, 8.895, 7.2], [2.056, 7.752, 6.306], [2.767, 3.409, 1.32], [0.211, 5.976, 9.124]], "Ta": [[2.377, 6.031, 2.227], [0.399, 3.135, 7.071], [5.984, 3.248, 1.681], [6.37, 6.66, 6.847], [7.915, 0.006, 0.923], [9.932, 8.442, 2.205], [2.351, 1.162, 9.388], [6.035, 6.352, 2.393], [4.501, 8.272, 4.115]]}}, "structure_relaxed_by_dft": {"cubic_cell_side_angstrom": 10.341, "positions_angstrom": {"Al": [[7.066, 9.624, 4.04], [10.292, 2.252, 1.313]], "N": [[4.133, 6.838, 2.703], [2.944, 8.483, 7.576], [1.738, 2.307, 0.45], [5.739, 8.149, 8.287], [0.592, 1.748, 3.074], [0.832, 3.839, 5.203], [9.049, 1.469, 0.057], [9.173, 1.845, 7.377], [2.131, 4.041, 2.769], [0.353, 4.496, 8.152], [6.467, 7.732, 3.58], [5.095, 7.84, 5.936], [9.825, 3.875, 2.275], [5.617, 4.425, 3.22], [4.784, 0.316, 6.795], [5.195, 10.116, 4.08], [8.299, 9.65, 2.657]], "O": [[6.013, 6.953, 0.569], [2.73, 0.813, 4.69], [2.143, 6.128, 6.452], [5.632, 3.867, 10.293], [3.003, 4.898, 0.69], [6.886, 1.61, 1.766], [0.436, 7.988, 6.229], [8.088, 7.29, 6.33], [9.115, 6.707, 2.403], [0.246, 0.648, 5.554], [1.542, 6.913, 9.304], [9.454, 9.102, 0.523], [1.629, 6.139, 3.968], [0.752, 9.478, 3.378], [5.44, 2.952, 7.832], [6.896, 1.024, 8.705], [2.772, 8.337, 4.933], [9.818, 5.544, 0.162], [7.453, 4.923, 1.553], [7.804, 3.483, 8.953], [3.837, 8.226, 10.156], [4.183, 2.586, 1.646], [3.533, 4.539, 5.128], [1.797, 1.938, 7.831], [5.978, 5.072, 5.752], [4.235, 1.12, 9.281], [9.515, 7.001, 8.389], [1.775, 9.699, 9.657], [4.981, 2.422, 5.005], [1.238, 7.404, 1.637], [6.322, 9.452, 0.302], [6.242, 5.503, 8.34], [9.162, 9.508, 7.417], [7.92, 0.096, 5.354]], "Si": [[9.406, 7.94, 7.096], [5.491, 8.175, 9.978], [9.084, 5.234, 1.602], [5.39, 1.332, 8.078], [8.314, 1.933, 8.893], [9.151, 0.417, 6.345], [6.273, 3.98, 8.82], [0.681, 3.414, 3.458], [2.029, 5.119, 5.176], [2.485, 8.242, 9.22], [5.031, 4.072, 4.796], [1.135, 0.557, 4.138], [4.356, 0.895, 5.109], [4.616, 8.905, 7.211], [2.05, 7.746, 6.279], [2.774, 3.391, 1.354], [0.193, 5.94, 9.098]], "Ta": [[2.413, 6.033, 2.201], [0.409, 3.064, 7.04], [5.971, 3.225, 1.689], [6.365, 6.648, 6.822], [7.884, 0.013, 0.938], [9.952, 8.441, 2.178], [2.365, 1.144, 9.417], [6.032, 6.344, 2.388], [4.535, 8.274, 4.122]]}}, "run_times": ["a learned potential's quench at 7 K/ps in LAMMPS, 4 melts to a run, 4 runs (399 to 402 atoms): 3,686 to 4,222 s each on 4 vCPUs (AMD EPYC).", "a learned potential's quench of 6 small cells in LAMMPS (82 atoms): 227 s on 4 vCPUs (AMD EPYC).", "r²SCAN relaxation, 6 runs (79 to 82 atoms): 29 to 209 s each on 16 vCPUs (AMD EPYC, Intel Xeon).", "r²SCAN single point, 6 runs (79 to 82 atoms): 7 to 35 s each on 16 vCPUs (AMD EPYC, Intel Xeon).", "HSE06 single point, 6 runs (79 to 82 atoms): 13 to 43 s each on 16 vCPUs (AMD EPYC, Intel Xeon)."]}